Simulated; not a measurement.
{"series": "Guests on sites of N at the inversion domain boundary of the type IDB* on (1 0 -1 0) in wurtzite GaN", "what_changes": "the guest", "about": "These values are gathered from the members' own records, and the series may have further members that aren't given here. A pair of members is compared in the methods that have both. The methods disagree on it if two put it in opposite orders, each by more than any stated margin, and it's otherwise too close to tell if one is within that margin. Signs are counted likewise. A percentage is null where the mean size is within the margin. Agreement between methods doesn't show that they're right.", "quantities": [{"quantity": "the segregation energy on the site nearest the fault's middle, in eV", "methods_and_checks": ["Each energy is against a site far from the fault, and is negative where the fault binds the guest. r²SCAN relaxed a member in the DFT code, with plane waves and PAW, and any other functional is a single point on that structure, scaled to its own volume but for HSE06 and TASK. No segregation energy has been checked against a measurement."], "members": [{"member": "a vacancy of N, at a charge of +1", "r2SCAN": -0.254, "HSE06": -0.246, "PBEsol": -0.236}, {"member": "O on a site of N, at a charge of +1", "r2SCAN": -0.194, "HSE06": -0.197, "PBEsol": -0.189}, {"member": "Si on a site of N, at a charge of −1", "r2SCAN": 0.254, "HSE06": 0.28, "PBEsol": 0.214}, {"member": "P on a site of N, neutral", "r2SCAN": 0.187, "HSE06": 0.205, "PBEsol": 0.164}, {"member": "S on a site of N, at a charge of +1", "r2SCAN": 0.036, "HSE06": 0.051, "PBEsol": 0.023}, {"member": "Ge on a site of N, at a charge of −1", "r2SCAN": 0.212, "HSE06": 0.241, "PBEsol": 0.175}, {"member": "As on a site of N, neutral", "r2SCAN": 0.182, "HSE06": 0.206, "PBEsol": 0.155}, {"member": "Se on a site of N, at a charge of +1", "r2SCAN": 0.066, "HSE06": 0.089, "PBEsol": 0.049}, {"member": "Sn on a site of N, at a charge of −1", "r2SCAN": 0.16, "HSE06": 0.217, "PBEsol": 0.128}, {"member": "Sb on a site of N, neutral", "r2SCAN": 0.181, "HSE06": 0.224, "PBEsol": 0.149}, {"member": "Te on a site of N, at a charge of +1", "r2SCAN": 0.111, "HSE06": 0.15, "PBEsol": 0.088}, {"member": "Bi on a site of N, neutral", "r2SCAN": 0.135, "HSE06": 0.187, "PBEsol": 0.107}], "agreement": {"margin": 0.01, "all methods": {"on_each_member's_sign": {"agree": 12, "disagree": 0}, "on_each_pair's_order": {"agree": 60, "disagree": 3, "too_close_to_tell": 3}}, "HSE06 against r2SCAN": {"on_each_member's_sign": {"agree": 12, "disagree": 0}, "on_each_pair's_order": {"agree": 60, "disagree": 2, "too_close_to_tell": 4}, "mean_difference": 0.0276, "mean_absolute_difference_as_percent_of_the_mean_size": 17.1, "mean_absolute_difference_in_changes_between_members_as_percent_of_their_mean_size": 12.4}, "PBEsol against r2SCAN": {"on_each_member's_sign": {"agree": 12, "disagree": 0}, "on_each_pair's_order": {"agree": 63, "disagree": 0, "too_close_to_tell": 3}, "mean_difference": -0.0208, "mean_absolute_difference_as_percent_of_the_mean_size": 15.0, "mean_absolute_difference_in_changes_between_members_as_percent_of_their_mean_size": 11.2}}}, {"quantity": "the segregation energy on the next site, 1.9 Å from the fault's middle, in eV", "methods_and_checks": ["Each energy is against a site far from the fault, and is negative where the fault binds the guest. r²SCAN relaxed a member in the DFT code, with plane waves and PAW, and any other functional is a single point on that structure, scaled to its own volume but for HSE06 and TASK. No segregation energy has been checked against a measurement."], "members": [{"member": "a vacancy of N, at a charge of +1", "r2SCAN": -0.046, "HSE06": -0.019, "PBEsol": -0.052}, {"member": "O on a site of N, at a charge of +1", "r2SCAN": 0.081, "HSE06": 0.085, "PBEsol": 0.073}, {"member": "Si on a site of N, at a charge of −1", "r2SCAN": 0.017, "HSE06": 0.03, "PBEsol": 0.032}, {"member": "P on a site of N, neutral", "r2SCAN": 0.105, "HSE06": 0.114, "PBEsol": 0.109}, {"member": "S on a site of N, at a charge of +1", "r2SCAN": 0.206, "HSE06": 0.213, "PBEsol": 0.198}, {"member": "Ge on a site of N, at a charge of −1", "r2SCAN": 0.025, "HSE06": 0.035, "PBEsol": 0.039}, {"member": "As on a site of N, neutral", "r2SCAN": 0.114, "HSE06": 0.123, "PBEsol": 0.119}, {"member": "Se on a site of N, at a charge of +1", "r2SCAN": 0.22, "HSE06": 0.228, "PBEsol": 0.215}, {"member": "Sn on a site of N, at a charge of −1", "r2SCAN": -0.005, "HSE06": 0.012, "PBEsol": 0.019}, {"member": "Sb on a site of N, neutral", "r2SCAN": 0.09, "HSE06": 0.106, "PBEsol": 0.104}, {"member": "Te on a site of N, at a charge of +1", "r2SCAN": 0.199, "HSE06": 0.215, "PBEsol": 0.204}, {"member": "Bi on a site of N, neutral", "r2SCAN": 0.074, "HSE06": 0.091, "PBEsol": 0.089}], "agreement": {"margin": 0.01, "all methods": {"on_each_member's_sign": {"agree": 11, "disagree": 0, "too_close_to_tell": 1}, "on_each_pair's_order": {"agree": 60, "disagree": 0, "too_close_to_tell": 6}}, "HSE06 against r2SCAN": {"on_each_member's_sign": {"agree": 11, "disagree": 0, "too_close_to_tell": 1}, "on_each_pair's_order": {"agree": 60, "disagree": 0, "too_close_to_tell": 6}, "mean_difference": 0.0127, "mean_absolute_difference_as_percent_of_the_mean_size": 12.9, "mean_absolute_difference_in_changes_between_members_as_percent_of_their_mean_size": 7.0}, "PBEsol against r2SCAN": {"on_each_member's_sign": {"agree": 11, "disagree": 0, "too_close_to_tell": 1}, "on_each_pair's_order": {"agree": 60, "disagree": 0, "too_close_to_tell": 6}, "mean_difference": 0.00575, "mean_absolute_difference_as_percent_of_the_mean_size": 10.4, "mean_absolute_difference_in_changes_between_members_as_percent_of_their_mean_size": 12.5}}}]}